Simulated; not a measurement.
{"series": "Ordered monolayers: R = butyl; bare hexagonal La₂O₃(0001); 4.99 molecules per nm²", "what_changes": "the head", "about": "These values are gathered from the members' own records, and the series may have further members that aren't given here. A pair of members is compared in the methods that have both. The methods disagree on it if two put it in opposite orders, each by more than any stated margin, and it's otherwise too close to tell if one is within that margin. Signs are counted likewise. A percentage is null where the mean size is within the margin. Agreement between methods doesn't show that they're right.", "quantities": [{"quantity": "the energy of the equation, per molecule, in eV", "methods_and_checks": ["Plane-wave PAW DFT in VASP 6.6.1, at 0 K with no vibrations. rev-vdW-DF2 relaxed the structures, and r²SCAN+rVV10, optB88-vdW and BEEF-vdW are single points on those. These calculations missed our marks against measured monolayers, as their changes of work function are off by 69 to 87%, mostly too negative, and their energies are unchecked. A second, harder search of 55 random layers found a packing over 0.1 eV lower for 3 of them, by up to 0.3 eV (16%). It moved their changes of work function, which depend strongly on the packing, by about 0.14 eV (12%) on average, and by up to 1.6 eV."], "members": [{"member": "R–COOH → RCOO* + H*", "note": "One of the face's O has moved by 1.1 Å under the layer, and the values include that change of the face.", "rev-vdW-DF2": -2.04, "r²SCAN+rVV10": -2.31, "optB88-vdW": -2.29, "BEEF-vdW": -1.53}, {"member": "R–NH₂ → RNH₂*", "rev-vdW-DF2": -0.78, "r²SCAN+rVV10": -0.88, "optB88-vdW": -0.98, "BEEF-vdW": -0.38}, {"member": "R–OH → RO* + H*", "note": "One of the face's O has moved by 1.1 Å under the layer, and the values include that change of the face.", "rev-vdW-DF2": -1.42, "r²SCAN+rVV10": -1.62, "optB88-vdW": -1.59, "BEEF-vdW": -0.98}, {"member": "R–SH → RS* + H*", "note": "This layer is overcrowded: in rev-vdW-DF2 that of 3.74 per nm², at -1.63 eV a molecule, is lower even per area. One of the face's O has moved by 1.0 Å under the layer, and the values include that change of the face.", "rev-vdW-DF2": -1.18, "r²SCAN+rVV10": -1.42, "optB88-vdW": -1.29, "BEEF-vdW": -0.6}, {"member": "R–SO₃H → RSO₃* + H*", "note": "One of the face's La has moved by 1.2 Å under the layer, and the values include that change of the face.", "rev-vdW-DF2": -2.29, "r²SCAN+rVV10": -2.62, "optB88-vdW": -2.56, "BEEF-vdW": -1.76}], "agreement": {"margin": 0.1, "all methods": {"on_each_member's_sign": {"agree": 5, "disagree": 0}, "on_each_pair's_order": {"agree": 10, "disagree": 0}}, "r²SCAN+rVV10 against rev-vdW-DF2": {"on_each_member's_sign": {"agree": 5, "disagree": 0}, "on_each_pair's_order": {"agree": 10, "disagree": 0}, "mean_difference": -0.228, "mean_absolute_difference_as_percent_of_the_mean_size": 14.8, "mean_absolute_difference_in_changes_between_members_as_percent_of_their_mean_size": 13.7}, "optB88-vdW against rev-vdW-DF2": {"on_each_member's_sign": {"agree": 5, "disagree": 0}, "on_each_pair's_order": {"agree": 10, "disagree": 0}, "mean_difference": -0.2, "mean_absolute_difference_as_percent_of_the_mean_size": 13.0, "mean_absolute_difference_in_changes_between_members_as_percent_of_their_mean_size": 10.3}, "BEEF-vdW against rev-vdW-DF2": {"on_each_member's_sign": {"agree": 5, "disagree": 0}, "on_each_pair's_order": {"agree": 10, "disagree": 0}, "mean_difference": 0.492, "mean_absolute_difference_as_percent_of_the_mean_size": 31.9, "mean_absolute_difference_in_changes_between_members_as_percent_of_their_mean_size": 11.6}}}, {"quantity": "the change of work function, in eV", "methods_and_checks": ["Plane-wave PAW DFT in VASP 6.6.1, at 0 K with no vibrations. rev-vdW-DF2 relaxed the structures, and r²SCAN+rVV10, optB88-vdW and BEEF-vdW are single points on those. These calculations missed our marks against measured monolayers, as their changes of work function are off by 69 to 87%, mostly too negative, and their energies are unchecked. A second, harder search of 55 random layers found a packing over 0.1 eV lower for 3 of them, by up to 0.3 eV (16%). It moved their changes of work function, which depend strongly on the packing, by about 0.14 eV (12%) on average, and by up to 1.6 eV."], "members": [{"member": "R–COOH → RCOO* + H*", "note": "One of the face's O has moved by 1.1 Å under the layer, and the values include that change of the face.", "rev-vdW-DF2": -0.39, "r²SCAN+rVV10": -0.3, "optB88-vdW": -0.37, "BEEF-vdW": -0.27}, {"member": "R–NH₂ → RNH₂*", "rev-vdW-DF2": -1.48, "r²SCAN+rVV10": -1.44, "optB88-vdW": -1.48, "BEEF-vdW": -1.47}, {"member": "R–OH → RO* + H*", "note": "One of the face's O has moved by 1.1 Å under the layer, and the values include that change of the face.", "rev-vdW-DF2": -0.9, "r²SCAN+rVV10": -0.79, "optB88-vdW": -0.88, "BEEF-vdW": -0.78}, {"member": "R–SH → RS* + H*", "note": "This layer is overcrowded: in rev-vdW-DF2 that of 3.74 per nm², at -1.63 eV a molecule, is lower even per area. One of the face's O has moved by 1.0 Å under the layer, and the values include that change of the face.", "rev-vdW-DF2": -0.07, "r²SCAN+rVV10": 0.02, "optB88-vdW": -0.04, "BEEF-vdW": 0.05}, {"member": "R–SO₃H → RSO₃* + H*", "note": "One of the face's La has moved by 1.2 Å under the layer, and the values include that change of the face.", "rev-vdW-DF2": -0.78, "r²SCAN+rVV10": -0.71, "optB88-vdW": -0.78, "BEEF-vdW": -0.64}], "agreement": {"margin": 0.3, "all methods": {"on_each_member's_sign": {"agree": 3, "disagree": 0, "too_close_to_tell": 2}, "on_each_pair's_order": {"agree": 9, "disagree": 0, "too_close_to_tell": 1}}, "r²SCAN+rVV10 against rev-vdW-DF2": {"on_each_member's_sign": {"agree": 3, "disagree": 0, "too_close_to_tell": 2}, "on_each_pair's_order": {"agree": 9, "disagree": 0, "too_close_to_tell": 1}, "mean_difference": 0.08, "mean_absolute_difference_as_percent_of_the_mean_size": 11.0, "mean_absolute_difference_in_changes_between_members_as_percent_of_their_mean_size": 4.8}, "optB88-vdW against rev-vdW-DF2": {"on_each_member's_sign": {"agree": 4, "disagree": 0, "too_close_to_tell": 1}, "on_each_pair's_order": {"agree": 9, "disagree": 0, "too_close_to_tell": 1}, "mean_difference": 0.014, "mean_absolute_difference_as_percent_of_the_mean_size": 1.9, "mean_absolute_difference_in_changes_between_members_as_percent_of_their_mean_size": 2.4}, "BEEF-vdW against rev-vdW-DF2": {"on_each_member's_sign": {"agree": 3, "disagree": 0, "too_close_to_tell": 2}, "on_each_pair's_order": {"agree": 9, "disagree": 0, "too_close_to_tell": 1}, "mean_difference": 0.102, "mean_absolute_difference_as_percent_of_the_mean_size": 14.1, "mean_absolute_difference_in_changes_between_members_as_percent_of_their_mean_size": 7.8}}}]}